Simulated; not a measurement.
{"material": "P4/nmm BaHfN₂(001) on F-43m CdTe(100)", "family": "junctions of semiconductors and insulators", "design": {"substrate": "CdTe", "film": "BaHfN2", "fit": 1}, "method": "One abrupt interface between two stoichiometric slabs in vacuum, at 0 K, with the film strained to the substrate. Indices are on the axes of each space group's standard setting. Each crystal was relaxed beforehand in r²SCAN+rVV10 in VASP. The learned potential PET-MAD ranked its faces and endings, and with D3 chose the arrangement, and but for magnetic metals and some other magnets set the film's thinning and inner displacements and each slab's far face, which DFT holds as they are. r²SCAN+rVV10 in our DFT code (PAW, 480 eV, dipole correction) relaxed up to 6 Å on each side of the interface, and the same atoms of each slab alone, for up to three pairs of endings. The values are those of the pair with the highest work of separation less the cost of its two cuts, which is the potential's less what the bare slabs gain in DFT. Band edges are those of the unstrained bulk crystals in HSE06, plus any spin–orbit shift from r²SCAN in VASP, lined up by the atoms' potentials in each slab's middle, and followed to the interface along any field there.", "check_against_measurements": {"summary": "The valence offsets were compared with published measurements on 103 pairs, whatever face was measured, and the conduction offsets on 40, many of them derived from measured gaps. They were 0.91 and 0.93 eV off (root mean square). Half of the valence offsets were within 0.38 eV, but 19 missed by over 1 eV, and the worst by 3.9 eV. Sorted afterwards, those with a face that is said to be made neutral by a partly filled plane, or with a warning of a field, did no better than predicting no change, and those with a gap of over 6 eV were about 1.2 eV off. The work and the dipole are unchecked. About a fifth of the library was added after this comparison: most of its magnets, ordered alloys and semimetals, every crystal of over 24 atoms, and those with Pr, Nd or a noble gas.", "properties": {"valence offset": {"bar": "missed, with a mean error in a change of 0.92 eV, against a bar of 0.35 and 1.76 for predicting no change", "least_change_taken_as_resolved": "0.95 eV"}, "conduction offset": {"bar": "missed, with a mean error in a change of 0.70 eV, against a bar of 0.35 and 1.42 for predicting no change", "least_change_taken_as_resolved": "0.95 eV"}}}, "known_limit": "Our DFT code often warns that a k-mesh, which is shifted off Γ, lacks the crystal's symmetry. For 107 bulk crystals with that warning, the HSE06 gaps were within 0.1 eV of VASP's. Its effect on the slabs is untested.", "warnings": ["Nothing tests how far the two crystals would react in time, or whether this interface could be grown. Other faces, endings or oxygen contents can give very different values."], "caution": "Some of these results are doubtful; see the notes after them.", "substrate": {"formula": "CdTe", "space_group": "F-43m", "lattice_lengths_A": [6.527, 6.527, 6.527], "face": "(100)", "cells_in_the_ending": 2, "outer_planes_before_relaxing": "Cd, Te₂ at 1.6 Å", "on_the_relaxed_bare_face": "each element's outermost atom lies at a depth of 0.0 Å for Cd and 0.0 Å for Te", "hse06_gap_eV": 1.29, "r2scan_rvv10_gap_without_spin_orbit_coupling_eV": 1.17, "spin_orbit_coupling_included": true, "bare_ionisation_energy_eV": 5.3, "bare_electron_affinity_eV": 4.01}, "film": {"formula": "BaHfN2", "space_group": "P4/nmm", "lattice_lengths_A": [4.123, 4.123, 8.356], "face": "(001)", "cells_in_the_ending": 1, "outer_planes_before_relaxing": "BaN, Hf at 2.2 Å, N₂ at 2.9 Å", "on_the_relaxed_bare_face": "each element's outermost atom lies at a depth of 0.0 Å for Ba, 0.3 Å for N and 2.2 Å for Hf", "note": "The lattice lengths are the unstrained crystal's, and the bare levels the strained film's.", "hse06_gap_eV": 2.14, "r2scan_rvv10_gap_without_spin_orbit_coupling_eV": 1.6, "spin_orbit_coupling_included": true, "bare_ionisation_energy_eV": 2.54, "bare_electron_affinity_eV": 0.4}, "fit": "5 cells of BaHfN₂(001) on 4 of CdTe(100), with [2-10] along [01-1], in 85.2 Å² and 176 atoms; the film is strained by +0.1% and +0.1% in the plane and +0.1% along its normal", "values": {"valence_offset_eV": 0.39, "conduction_offset_eV": 1.24, "work_of_separation_J_per_m2": 0.82, "shortest_distance_across_A": 2.16, "interface_dipole_eV": -2.38, "alignment": "staggered (type II), with the lower conduction edge in CdTe and the higher valence edge in BaHfN₂"}, "standard_errors": {}, "definitions": {"valence_offset_eV": "The film's valence edge less the substrate's.", "conduction_offset_eV": "The film's conduction edge less the substrate's.", "work_of_separation_J_per_m2": "The energy to part the interface into two relaxed slabs, with the film still strained.", "shortest_distance_across_A": "The shortest distance between an atom of the substrate and one of the film.", "interface_dipole_eV": "How far joining raises the film's levels against the substrate's, from where a common vacuum level puts them."}, "search": ["the learned potential PET-MAD, with D3's dispersion, relaxed 32 placings of 2 pairs of endings, and has a work of separation of 0.82 J/m² for this one", "CdTe(100) is made neutral by a partly filled outer plane, and ends, before relaxing and in 2 cells of its face, in Cd, Te₂ at 1.6 Å", "BaHfN₂ ends, before relaxing and in one cell of its face, in BaN, Hf at 2.2 Å, N₂ at 2.9 Å"], "other_endings": ["in the same DFT with CdTe ending in Te, Cd₂ at 1.6 Å, which ranks 0.56 J/m² behind: valence offset +1.00 eV, conduction offset +1.85 eV, dipole −2.74 eV and work of separation 0.51 J/m², with a bare ionisation energy of 6.28 eV for CdTe and N–Te nearest across (its joined cell's furthest atom, of Te, moved 1.66 Å; less sure, for charge in r²SCAN's own bands and a rearranged joined cell)"], "bonding": "shortest distance across 2.16 Å (N–Cd, the film's atom first); contacts within 1.17 times their covalent radii and 0.7 Å of both atoms' shortest: N–Cd 2.3 per nm² at 2.16–2.19 Å, Ba–Te 7.0 per nm² at 3.42–3.76 Å", "structure": {"cell_A": [[0.0, 9.23, 0.0], [-9.23, 0.0, 0.0], [0.0, 0.0, 60.48]], "symbols": "Cd Te Te Cd Cd Te Te Cd Cd Te Te Cd Cd Te Te Cd Cd Te Te Cd Cd Te Te Cd Cd Te Te Cd Cd Te Te Cd Cd Te Te Cd Cd Te Te Cd Cd Te Te Cd Cd Te Te Cd Cd Te Te Cd Cd Te Te Cd Ba N Hf N N Hf N Ba Ba N Hf N N Hf N Ba Ba N Hf N N Hf N Ba Ba N Hf N N Hf N Ba Ba N Hf N N Hf N Ba Ba N Hf N N Hf N Ba Ba N Hf N N Hf N Ba Ba N Hf N N Hf N Ba Ba N Hf N N Hf N Ba Ba N Hf N N Hf N Ba Ba N Hf N N Hf N Ba Ba N Hf N N Hf N Ba Ba N Hf N N Hf N Ba Ba N Hf N N Hf N Ba Ba N Hf N N Hf N Ba", "substrate_atoms": 56, "positions_from_the_learned_potential_A": [[-6.93, 2.3, 7.48], [-0.32, 2.31, 7.52], [-8.91, 6.92, 7.51], [-4.61, 4.62, 9.19], [-9.23, 4.62, 9.2], [-6.92, 4.6, 10.84], [-2.31, 4.63, 10.84], [-2.31, 6.92, 12.47], [-2.31, 2.31, 12.47], [0.0, 2.31, 14.1], [-0.0, 6.92, 14.1], [-0.0, 0.0, 15.73], [0.0, 4.62, 15.73], [-6.92, 4.62, 17.36], [-2.31, 4.62, 17.36], [-2.31, 6.92, 18.99], [-2.31, 2.31, 18.99], [-0.0, 2.31, 20.63], [-0.0, 6.92, 20.63], [-0.0, 0.0, 22.26], [0.0, 4.62, 22.26], [-6.93, 4.59, 23.84], [-2.31, 4.72, 23.94], [-7.26, 2.22, 25.28], [-6.74, 6.85, 25.52], [-0.14, 2.06, 27.16], [-8.84, 6.64, 27.38], [-7.55, 3.98, 28.25], [-2.31, 6.92, 7.48], [-4.94, 6.93, 7.52], [-4.3, 2.31, 7.51], [-9.23, 0.0, 9.19], [-4.62, 0.0, 9.2], [-2.31, 9.22, 10.84], [-6.92, 0.01, 10.84], [-6.92, 2.31, 12.47], [-6.92, 6.92, 12.47], [-4.62, 6.92, 14.1], [-4.62, 2.31, 14.1], [-4.62, 4.62, 15.73], [-4.62, 0.0, 15.73], [-2.31, 0.0, 17.36], [-6.92, 0.0, 17.36], [-6.92, 2.31, 18.99], [-6.92, 6.92, 18.99], [-4.62, 6.92, 20.63], [-4.62, 2.31, 20.63], [-4.62, 4.62, 22.26], [-4.62, 0.0, 22.26], [-2.3, 9.22, 23.99], [-6.92, 9.11, 23.85], [-1.98, 6.93, 25.7], [-2.43, 2.39, 25.47], [-4.48, 7.03, 27.26], [-4.98, 2.71, 27.01], [-5.33, 0.28, 28.31], [-7.39, 3.91, 53.0], [-8.32, 1.14, 52.66], [-8.32, 1.14, 50.7], [-0.01, 2.99, 49.98], [-6.47, 2.07, 49.98], [-7.39, 3.91, 49.27], [-7.39, 3.92, 47.3], [-8.32, 1.15, 47.08], [-7.39, 3.92, 44.54], [-8.32, 1.15, 44.32], [-8.32, 1.15, 42.35], [-0.01, 2.99, 41.63], [-6.47, 2.07, 41.63], [-7.39, 3.92, 40.92], [-7.39, 3.92, 38.94], [-8.32, 1.15, 38.72], [-7.39, 3.92, 36.18], [-8.32, 1.15, 35.97], [-8.3, 1.15, 33.98], [-9.21, 2.98, 33.25], [-6.47, 2.07, 33.19], [-7.4, 3.92, 32.46], [-7.39, 3.99, 30.46], [-8.51, 1.01, 30.26], [-3.7, 5.76, 53.0], [-4.62, 2.98, 52.66], [-4.62, 2.99, 50.7], [-5.55, 4.83, 49.98], [-2.78, 3.91, 49.98], [-3.7, 5.76, 49.27], [-3.7, 5.76, 47.3], [-4.62, 2.99, 47.08], [-3.7, 5.76, 44.54], [-4.62, 2.99, 44.32], [-4.63, 2.99, 42.35], [-5.55, 4.84, 41.63], [-2.78, 3.91, 41.63], [-3.7, 5.76, 40.92], [-3.7, 5.76, 38.94], [-4.62, 2.99, 38.72], [-3.7, 5.76, 36.18], [-4.62, 2.99, 35.97], [-4.64, 2.99, 33.98], [-5.56, 4.83, 33.23], [-2.79, 3.9, 33.34], [-3.67, 5.77, 32.61], [-3.56, 5.71, 30.68], [-4.45, 3.08, 30.34], [-5.54, 0.22, 53.0], [-6.47, 6.68, 52.66], [-6.47, 6.68, 50.7], [-7.39, 8.53, 49.98], [-4.62, 7.6, 49.98], [-5.55, 0.22, 49.27], [-5.55, 0.22, 47.3], [-6.47, 6.68, 47.08], [-5.55, 0.22, 44.54], [-6.47, 6.68, 44.32], [-6.47, 6.69, 42.35], [-7.39, 8.53, 41.63], [-4.63, 7.61, 41.63], [-5.55, 0.22, 40.92], [-5.55, 0.22, 38.94], [-6.47, 6.68, 38.72], [-5.55, 0.22, 36.18], [-6.47, 6.68, 35.97], [-6.46, 6.68, 33.98], [-7.37, 8.54, 33.27], [-4.64, 7.62, 33.26], [-5.54, 0.22, 32.48], [-5.6, 0.2, 30.48], [-6.46, 6.69, 30.21], [-1.85, 2.07, 53.0], [-2.78, 8.52, 52.66], [-2.78, 8.53, 50.7], [-3.7, 1.14, 49.98], [-0.93, 0.22, 49.98], [-1.86, 2.07, 49.27], [-1.86, 2.07, 47.3], [-2.78, 8.53, 47.08], [-1.86, 2.07, 44.54], [-2.78, 8.53, 44.32], [-2.78, 8.53, 42.35], [-3.7, 1.15, 41.63], [-0.93, 0.22, 41.63], [-1.86, 2.07, 40.92], [-1.86, 2.07, 38.94], [-2.78, 8.53, 38.72], [-1.86, 2.07, 36.18], [-2.78, 8.53, 35.97], [-2.79, 8.54, 34.0], [-3.74, 1.14, 33.29], [-0.93, 0.22, 33.37], [-1.86, 2.05, 32.6], [-1.89, 2.04, 30.67], [-2.51, 8.36, 30.03], [-0.0, 7.6, 53.0], [-0.93, 4.83, 52.66], [-0.93, 4.84, 50.7], [-1.86, 6.68, 49.98], [-8.32, 5.76, 49.98], [-0.01, 7.61, 49.27], [-0.01, 7.61, 47.3], [-0.93, 4.84, 47.08], [-0.01, 7.61, 44.54], [-0.93, 4.84, 44.32], [-0.93, 4.84, 42.35], [-1.86, 6.68, 41.63], [-8.32, 5.76, 41.63], [-0.01, 7.61, 40.92], [-0.01, 7.61, 38.94], [-0.93, 4.84, 38.72], [-0.01, 7.61, 36.18], [-0.93, 4.84, 35.97], [-0.92, 4.82, 33.99], [-1.85, 6.68, 33.4], [-8.3, 5.73, 33.29], [-0.02, 7.59, 32.64], [-0.11, 7.67, 30.72], [-1.11, 4.81, 30.06]], "relaxed_positions_A": [[-6.93, 2.3, 7.48], [-0.32, 2.31, 7.52], [-8.91, 6.92, 7.51], [-4.61, 4.62, 9.19], [-9.23, 4.62, 9.2], [-6.92, 4.6, 10.84], [-2.31, 4.63, 10.84], [-2.31, 6.92, 12.47], [-2.31, 2.31, 12.47], [0.0, 2.31, 14.1], [0.0, 6.92, 14.1], [0.0, 0.0, 15.73], [0.0, 4.62, 15.73], [-6.92, 4.62, 17.36], [-2.31, 4.62, 17.36], [-2.31, 6.92, 18.99], [-2.31, 2.31, 18.99], [0.0, 2.31, 20.63], [0.0, 6.92, 20.63], [0.0, 0.0, 22.26], [0.0, 4.62, 22.26], [-6.92, 4.6, 23.83], [-2.3, 4.7, 23.92], [-7.18, 2.22, 25.3], [-6.77, 6.86, 25.51], [-0.09, 2.02, 27.11], [-8.88, 6.64, 27.36], [-7.66, 4.01, 28.3], [-2.31, 6.92, 7.48], [-4.94, 6.93, 7.52], [-4.3, 2.31, 7.51], [-9.23, 0.0, 9.19], [-4.62, 0.0, 9.2], [-2.31, 9.22, 10.84], [-6.92, 0.01, 10.84], [-6.92, 2.31, 12.47], [-6.92, 6.92, 12.47], [-4.62, 6.92, 14.1], [-4.62, 2.31, 14.1], [-4.62, 4.62, 15.73], [-4.62, 0.0, 15.73], [-2.31, 0.0, 17.36], [-6.92, 0.0, 17.36], [-6.92, 2.31, 18.99], [-6.92, 6.92, 18.99], [-4.62, 6.92, 20.63], [-4.62, 2.31, 20.63], [-4.62, 4.62, 22.26], [-4.62, 0.0, 22.26], [-2.29, 9.21, 23.97], [-6.92, 9.12, 23.83], [-2.03, 6.92, 25.7], [-2.4, 2.38, 25.49], [-4.51, 7.0, 27.22], [-4.9, 2.66, 27.01], [-5.3, 0.25, 28.35], [-7.39, 3.92, 53.0], [-8.32, 1.14, 52.66], [-8.32, 1.15, 50.7], [-0.01, 2.99, 49.98], [-6.48, 2.07, 49.98], [-7.4, 3.92, 49.27], [-7.4, 3.92, 47.29], [-8.32, 1.15, 47.07], [-7.4, 3.92, 44.54], [-8.32, 1.15, 44.32], [-8.32, 1.15, 42.34], [-0.02, 3.0, 41.63], [-6.48, 2.07, 41.63], [-7.4, 3.92, 40.91], [-7.4, 3.92, 38.93], [-8.32, 1.15, 38.72], [-7.4, 3.92, 36.18], [-8.32, 1.15, 35.96], [-8.31, 1.16, 33.98], [-9.22, 3.0, 33.25], [-6.48, 2.08, 33.18], [-7.41, 3.92, 32.48], [-7.38, 3.98, 30.47], [-8.51, 1.04, 30.3], [-3.7, 5.76, 53.0], [-4.63, 2.99, 52.66], [-4.63, 2.99, 50.7], [-5.55, 4.84, 49.98], [-2.78, 3.91, 49.98], [-3.71, 5.76, 49.27], [-3.71, 5.76, 47.29], [-4.63, 3.0, 47.07], [-3.71, 5.76, 44.54], [-4.63, 2.99, 44.32], [-4.63, 3.0, 42.34], [-5.55, 4.84, 41.63], [-2.78, 3.92, 41.63], [-3.71, 5.76, 40.91], [-3.71, 5.76, 38.93], [-4.63, 3.0, 38.72], [-3.71, 5.76, 36.18], [-4.63, 2.99, 35.96], [-4.64, 2.99, 33.98], [-5.57, 4.83, 33.24], [-2.79, 3.91, 33.33], [-3.69, 5.78, 32.62], [-3.6, 5.74, 30.69], [-4.49, 3.09, 30.37], [-5.55, 0.22, 53.0], [-6.48, 6.68, 52.66], [-6.48, 6.68, 50.7], [-7.4, 8.53, 49.98], [-4.63, 7.61, 49.98], [-5.55, 0.22, 49.27], [-5.55, 0.23, 47.29], [-6.48, 6.69, 47.07], [-5.55, 0.23, 44.54], [-6.48, 6.69, 44.32], [-6.48, 6.69, 42.34], [-7.4, 8.53, 41.63], [-4.63, 7.61, 41.63], [-5.55, 0.23, 40.91], [-5.55, 0.23, 38.93], [-6.48, 6.69, 38.72], [-5.55, 0.23, 36.18], [-6.48, 6.69, 35.96], [-6.47, 6.68, 33.98], [-7.37, 8.55, 33.27], [-4.65, 7.63, 33.27], [-5.55, 0.23, 32.5], [-5.6, 0.2, 30.49], [-6.48, 6.71, 30.26], [-1.86, 2.07, 53.0], [-2.78, 8.53, 52.66], [-2.78, 8.53, 50.7], [-3.71, 1.15, 49.98], [-0.94, 0.22, 49.98], [-1.86, 2.07, 49.27], [-1.86, 2.07, 47.29], [-2.78, 8.53, 47.07], [-1.86, 2.07, 44.54], [-2.78, 8.53, 44.32], [-2.78, 8.53, 42.34], [-3.71, 1.15, 41.63], [-0.94, 0.23, 41.63], [-1.86, 2.07, 40.91], [-1.86, 2.07, 38.93], [-2.78, 8.53, 38.72], [-1.86, 2.07, 36.18], [-2.78, 8.53, 35.96], [-2.79, 8.54, 34.0], [-3.74, 1.15, 33.28], [-0.93, 0.23, 33.36], [-1.87, 2.06, 32.61], [-1.88, 2.07, 30.67], [-2.54, 8.36, 30.1], [-0.01, 7.61, 53.0], [-0.94, 4.83, 52.66], [-0.94, 4.84, 50.7], [-1.86, 6.68, 49.98], [-8.32, 5.76, 49.98], [-0.01, 7.61, 49.27], [-0.01, 7.61, 47.29], [-0.94, 4.84, 47.07], [-0.01, 7.61, 44.54], [-0.94, 4.84, 44.32], [-0.94, 4.84, 42.34], [-1.86, 6.69, 41.63], [-8.32, 5.76, 41.63], [-0.02, 7.61, 40.91], [-0.01, 7.61, 38.93], [-0.94, 4.84, 38.72], [-0.01, 7.61, 36.18], [-0.94, 4.84, 35.96], [-0.93, 4.83, 33.99], [-1.86, 6.69, 33.38], [-8.3, 5.74, 33.28], [-0.02, 7.6, 32.65], [-0.09, 7.66, 30.72], [-1.14, 4.8, 30.16]], "largest_force_eV_per_A": 0.057}, "notes_on_the_results": {"warnings": ["CdTe's bare levels, and so the dipole, are those of its partly filled plane, and may be far from a real surface's. So may the line-up, where the crystals hardly bond.", "The joined cell has rearranged, moving an atom of Cd in CdTe by 1.8 Å, and another search could end elsewhere.", "Alone, the slab of CdTe has rearranged, moving an atom of Cd by 1.5 Å. Its bare levels are that slab's, and the work is measured against it."]}, "run_times": ["structure search with the learned potential PET-MAD and D3 (176 atoms): 296 s on 16 vCPUs (AMD EPYC).", "r²SCAN+rVV10 potentials and edges of a bulk crystal in our DFT code, 2 runs (2 to 8 atoms): 4 to 6 s each on 16 vCPUs (AMD EPYC).", "HSE06 band edges of a bulk crystal in our DFT code, 2 runs (2 to 8 atoms): 8 to 9 s each on 16 vCPUs (AMD EPYC, Intel Xeon).", "r²SCAN+rVV10 relaxation of a slab in our DFT code, 6 runs (56 to 176 atoms): 46 to 3,716 s each on 16 vCPUs (AMD EPYC).", "r²SCAN+rVV10 single point of a slab in our DFT code, 5 runs (56 to 176 atoms): 36 to 551 s each on 16 vCPUs (AMD EPYC, Intel Xeon)."]}